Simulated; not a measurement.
{"material": "Fm-3m BaF₂(110) on Fd-3m La₂Zr₂O₇(110)", "family": "junctions of semiconductors and insulators", "design": {"substrate": "La2Zr2O7", "film": "BaF2", "fit": 1}, "method": "One abrupt interface between two stoichiometric slabs in vacuum, at 0 K, with the film strained to the substrate. Indices are on the axes of each space group's standard setting. Each crystal was relaxed beforehand in r²SCAN+rVV10 in VASP. The learned potential PET-MAD ranked its faces and endings, and with D3 chose the arrangement, and but for magnetic metals and some other magnets set the film's thinning and inner displacements and each slab's far face, which DFT holds as they are. r²SCAN+rVV10 in our DFT code (PAW, 480 eV, dipole correction) relaxed up to 6 Å on each side of the interface, and the same atoms of each slab alone, for up to three pairs of endings. The values are those of the pair with the highest work of separation less the cost of its two cuts, which is the potential's less what the bare slabs gain in DFT. Band edges are those of the unstrained bulk crystals in HSE06, plus any spin–orbit shift from r²SCAN in VASP, lined up by the atoms' potentials in each slab's middle, and followed to the interface along any field there.", "check_against_measurements": {"summary": "The valence offsets were compared with published measurements on 103 pairs, whatever face was measured, and the conduction offsets on 40, many of them derived from measured gaps. They were 0.91 and 0.93 eV off (root mean square). Half of the valence offsets were within 0.38 eV, but 19 missed by over 1 eV, and the worst by 3.9 eV. Sorted afterwards, those with a face that is said to be made neutral by a partly filled plane, or with a warning of a field, did no better than predicting no change, and those with a gap of over 6 eV were about 1.2 eV off. The work and the dipole are unchecked. About a fifth of the library was added after this comparison: most of its magnets, ordered alloys and semimetals, every crystal of over 24 atoms, and those with Pr, Nd or a noble gas.", "properties": {"valence offset": {"bar": "missed, with a mean error in a change of 0.92 eV, against a bar of 0.35 and 1.76 for predicting no change", "least_change_taken_as_resolved": "0.95 eV"}, "conduction offset": {"bar": "missed, with a mean error in a change of 0.70 eV, against a bar of 0.35 and 1.42 for predicting no change", "least_change_taken_as_resolved": "0.95 eV"}}}, "known_limit": "Our DFT code often warns that a k-mesh, which is shifted off Γ, lacks the crystal's symmetry. For 107 bulk crystals with that warning, the HSE06 gaps were within 0.1 eV of VASP's. Its effect on the slabs is untested.", "warnings": ["Nothing tests how far the two crystals would react in time, or whether this interface could be grown. Other faces, endings or oxygen contents can give very different values."], "caution": "Some of these results are doubtful; see the notes after them.", "substrate": {"formula": "La2Zr2O7", "space_group": "Fd-3m", "lattice_lengths_A": [10.784, 10.784, 10.784], "face": "(110)", "cells_in_the_ending": 1, "outer_planes_before_relaxing": "O₂, LaZr at 0.3 Å, O₂ at 0.7 Å, La₂Zr₂O₆ at 2.2 Å (the cut goes through a plane of O₄, and leaves it partly filled, with O₂)", "on_the_relaxed_bare_face": "each element's outermost atom lies at a depth of 0.0 Å for O, 0.2 Å for La and 0.3 Å for Zr", "hse06_gap_eV": 5.55, "r2scan_rvv10_gap_without_spin_orbit_coupling_eV": 4.49, "spin_orbit_coupling_included": true, "bare_ionisation_energy_eV": 6.65, "bare_electron_affinity_eV": 1.1}, "film": {"formula": "BaF2", "space_group": "Fm-3m", "lattice_lengths_A": [6.155, 6.155, 6.155], "face": "(110)", "cells_in_the_ending": 1, "outer_planes_before_relaxing": "BaF₂, BaF₂ at 2.2 Å", "on_the_relaxed_bare_face": "each element's outermost atom lies at a depth of 0.0 Å for F and 0.1 Å for Ba", "note": "The lattice lengths are the unstrained crystal's, and the bare levels the strained film's.", "hse06_gap_eV": 8.84, "r2scan_rvv10_gap_without_spin_orbit_coupling_eV": 7.31, "spin_orbit_coupling_included": true, "bare_ionisation_energy_eV": 8.24, "bare_electron_affinity_eV": -0.59}, "fit": "3 cells of BaF₂(110) on 1 of La₂Zr₂O₇(110), with [1-1-2] along [1-10], in 82.2 Å² and 191 atoms; the film is strained by +1.1% and +1.1% in the plane and −0.9% along its normal", "values": {"valence_offset_eV": -2.49, "conduction_offset_eV": 0.79, "work_of_separation_J_per_m2": 0.64, "shortest_distance_across_A": 2.25, "interface_dipole_eV": -0.9, "alignment": "straddling (type I), with the lower conduction edge in La₂Zr₂O₇ and the higher valence edge in La₂Zr₂O₇"}, "standard_errors": {}, "definitions": {"valence_offset_eV": "The film's valence edge less the substrate's.", "conduction_offset_eV": "The film's conduction edge less the substrate's.", "work_of_separation_J_per_m2": "The energy to part the interface into two relaxed slabs, with the film still strained.", "shortest_distance_across_A": "The shortest distance between an atom of the substrate and one of the film.", "interface_dipole_eV": "How far joining raises the film's levels against the substrate's, from where a common vacuum level puts them."}, "search": ["the learned potential PET-MAD, with D3's dispersion, relaxed 32 placings, and has a work of separation of 0.69 J/m² for this one", "La₂Zr₂O₇ ends, before relaxing and in one cell of its face, in O₂, LaZr at 0.3 Å, O₂ at 0.7 Å, La₂Zr₂O₆ at 2.2 Å (the cut goes through a plane of O₄, and leaves it partly filled, with O₂)", "BaF₂ ends, before relaxing and in one cell of its face, in BaF₂, BaF₂ at 2.2 Å"], "other_endings": [], "bonding": "shortest distance across 2.25 Å (F–Zr, the film's atom first); contacts within 1.17 times their covalent radii and 0.7 Å of both atoms' shortest: F–Zr 1.2 per nm² at 2.25 Å, F–La 2.4 per nm² at 2.33–2.65 Å, Ba–O 3.6 per nm² at 2.60–2.83 Å", "structure": {"cell_A": [[7.625, 0.0, 0.0], [0.0, 10.784, 0.0], [0.0, 0.0, 51.84]], "symbols": "O O La Zr O O La La Zr Zr O O O O O O O O O O La La Zr Zr O O O O La La Zr Zr O O O O O O O O O O La La Zr Zr O O O O La La Zr Zr O O O O O O O O O O La La Zr Zr O O O O La La Zr Zr O O O O O O O O O O La La Zr Zr O O O O La La Zr Zr O O O O O O O O La Zr O O Ba F F Ba F F Ba F F Ba F F Ba F F Ba F F Ba F F Ba F F Ba F F Ba F F Ba F F Ba F F Ba F F Ba F F Ba F F Ba F F Ba F F Ba F F Ba F F Ba F F Ba F F Ba F F Ba F F Ba F F Ba F F Ba F F Ba F F", "substrate_atoms": 110, "positions_from_the_learned_potential_A": [[5.93, 8.13, 6.61], [1.7, 8.14, 6.61], [3.81, 9.62, 6.83], [7.62, 9.26, 6.93], [1.49, 0.01, 7.16], [6.13, 0.01, 7.16], [1.93, 6.74, 8.61], [5.7, 6.74, 8.61], [1.81, 1.2, 8.78], [5.82, 1.2, 8.77], [3.81, 8.34, 8.65], [0.0, 5.55, 8.76], [0.0, 2.13, 8.7], [3.81, 0.68, 8.48], [0.0, 8.57, 8.77], [3.81, 5.23, 8.69], [1.6, 10.75, 10.3], [2.25, 2.71, 10.15], [5.37, 2.71, 10.15], [6.03, 10.75, 10.3], [7.62, 4.05, 10.45], [3.81, 9.31, 10.69], [7.62, 9.36, 10.68], [3.81, 4.12, 10.46], [6.03, 8.11, 10.94], [5.38, 5.39, 10.97], [2.24, 5.39, 10.96], [1.6, 8.11, 10.94], [5.72, 1.35, 12.5], [1.91, 1.35, 12.5], [5.72, 6.74, 12.5], [1.91, 6.74, 12.5], [0.0, 2.7, 12.5], [3.81, 0.0, 12.5], [3.81, 7.63, 12.5], [0.0, 5.85, 12.5], [3.81, 3.16, 12.5], [0.0, 10.32, 12.5], [5.39, 5.39, 14.08], [6.05, 8.09, 14.08], [1.58, 8.09, 14.08], [2.23, 5.39, 14.08], [3.81, 9.44, 14.4], [0.0, 4.04, 14.4], [3.81, 4.04, 14.4], [0.0, 9.44, 14.4], [2.23, 2.7, 14.73], [1.58, 0.0, 14.73], [6.05, 0.0, 14.73], [5.39, 2.7, 14.73], [1.91, 6.74, 16.31], [5.72, 6.74, 16.31], [1.91, 1.35, 16.31], [5.72, 1.35, 16.31], [3.81, 8.09, 16.31], [0.0, 5.39, 16.31], [0.0, 2.23, 16.31], [3.81, 0.46, 16.31], [0.0, 8.55, 16.31], [3.81, 4.93, 16.31], [1.58, 0.0, 17.89], [2.23, 2.7, 17.89], [5.39, 2.7, 17.89], [6.05, 0.0, 17.89], [0.0, 4.04, 18.22], [3.81, 9.44, 18.22], [0.0, 9.44, 18.22], [3.81, 4.04, 18.22], [6.05, 8.09, 18.54], [5.39, 5.39, 18.54], [2.23, 5.39, 18.54], [1.58, 8.09, 18.54], [5.72, 1.35, 20.12], [1.91, 1.35, 20.12], [5.72, 6.74, 20.12], [1.91, 6.74, 20.12], [0.0, 2.7, 20.12], [3.81, 0.0, 20.12], [3.81, 7.63, 20.12], [0.0, 5.85, 20.12], [3.81, 3.16, 20.12], [0.0, 10.32, 20.12], [5.34, 5.43, 21.66], [6.02, 8.12, 21.69], [1.56, 8.16, 21.57], [2.26, 5.39, 21.66], [3.75, 9.26, 21.94], [0.05, 4.08, 22.16], [3.8, 4.11, 22.17], [7.62, 9.39, 21.98], [2.25, 2.7, 22.45], [1.65, 10.75, 22.4], [5.96, 10.78, 22.32], [5.46, 2.77, 22.38], [1.9, 6.7, 24.22], [5.65, 6.75, 23.89], [1.85, 1.22, 23.91], [5.83, 1.3, 23.81], [3.71, 8.32, 23.99], [7.59, 5.52, 23.88], [0.05, 2.17, 23.98], [3.86, 1.14, 24.39], [0.1, 8.55, 23.83], [3.83, 5.14, 23.97], [1.6, 10.67, 25.51], [6.21, 10.77, 25.3], [4.16, 9.76, 25.89], [0.02, 9.24, 25.7], [5.88, 8.1, 25.87], [1.17, 7.68, 26.2], [6.87, 7.16, 45.15], [1.68, 8.13, 45.23], [4.44, 6.18, 45.23], [3.06, 7.16, 43.21], [3.06, 4.46, 43.12], [0.52, 6.26, 43.12], [6.87, 7.16, 40.95], [1.78, 8.06, 40.98], [4.34, 6.26, 40.98], [3.06, 7.16, 38.8], [3.05, 4.47, 38.8], [0.53, 6.25, 38.8], [6.87, 7.16, 36.65], [1.78, 8.07, 36.65], [4.34, 6.25, 36.65], [3.06, 7.16, 34.49], [3.05, 4.47, 34.49], [0.53, 6.25, 34.49], [6.89, 7.15, 32.34], [1.79, 8.04, 32.27], [4.35, 6.28, 32.25], [3.13, 7.16, 30.05], [3.09, 4.46, 30.13], [0.61, 6.28, 30.09], [6.73, 6.85, 28.03], [3.48, 8.89, 27.93], [4.31, 6.01, 27.94], [1.79, 10.75, 45.15], [4.22, 0.95, 45.23], [6.98, 9.78, 45.23], [5.6, 10.75, 43.21], [5.6, 8.06, 43.12], [3.06, 9.86, 43.12], [1.79, 10.75, 40.95], [4.33, 0.87, 40.98], [6.88, 9.85, 40.98], [5.6, 10.75, 38.8], [5.59, 8.07, 38.8], [3.07, 9.85, 38.8], [1.79, 10.75, 36.65], [4.32, 0.88, 36.65], [6.88, 9.85, 36.65], [5.6, 10.75, 34.49], [5.59, 8.07, 34.49], [3.07, 9.85, 34.49], [1.77, 10.75, 32.42], [4.34, 0.87, 32.29], [6.85, 9.83, 32.28], [5.56, 10.69, 30.14], [5.66, 8.03, 30.11], [3.05, 9.91, 30.34], [1.84, 0.17, 28.33], [4.34, 0.77, 27.73], [7.27, 9.63, 27.85], [4.33, 3.56, 45.15], [6.76, 4.54, 45.23], [1.9, 2.59, 45.23], [0.51, 3.56, 43.21], [0.52, 0.87, 43.12], [5.6, 2.67, 43.12], [4.33, 3.56, 40.95], [6.87, 4.47, 40.98], [1.8, 2.66, 40.98], [0.51, 3.57, 38.8], [0.51, 0.88, 38.8], [5.61, 2.66, 38.8], [4.33, 3.57, 36.65], [6.86, 4.47, 36.65], [1.8, 2.66, 36.65], [0.51, 3.57, 34.49], [0.51, 0.88, 34.49], [5.61, 2.66, 34.49], [4.32, 3.56, 32.33], [6.86, 4.47, 32.28], [1.8, 2.66, 32.3], [0.52, 3.58, 30.14], [0.39, 0.89, 30.27], [5.53, 2.57, 30.1], [4.33, 3.5, 28.01], [6.76, 4.32, 28.06], [1.93, 2.64, 28.12]], "relaxed_positions_A": [[5.93, 8.13, 6.61], [1.7, 8.14, 6.61], [3.81, 9.62, 6.83], [7.62, 9.26, 6.93], [1.49, 0.01, 7.16], [6.13, 0.01, 7.16], [1.93, 6.74, 8.61], [5.7, 6.74, 8.61], [1.81, 1.2, 8.78], [5.82, 1.2, 8.77], [3.81, 8.34, 8.65], [0.0, 5.55, 8.76], [0.0, 2.13, 8.7], [3.81, 0.68, 8.48], [0.0, 8.57, 8.77], [3.81, 5.23, 8.69], [1.6, 10.75, 10.3], [2.25, 2.71, 10.15], [5.37, 2.71, 10.15], [6.03, 10.75, 10.3], [7.62, 4.05, 10.45], [3.81, 9.31, 10.69], [7.62, 9.36, 10.68], [3.81, 4.12, 10.46], [6.03, 8.11, 10.94], [5.38, 5.39, 10.97], [2.24, 5.39, 10.96], [1.6, 8.11, 10.94], [5.72, 1.35, 12.5], [1.91, 1.35, 12.5], [5.72, 6.74, 12.5], [1.91, 6.74, 12.5], [0.0, 2.7, 12.5], [3.81, 0.0, 12.5], [3.81, 7.63, 12.5], [0.0, 5.85, 12.5], [3.81, 3.16, 12.5], [0.0, 10.32, 12.5], [5.39, 5.39, 14.08], [6.05, 8.09, 14.08], [1.58, 8.09, 14.08], [2.23, 5.39, 14.08], [3.81, 9.44, 14.4], [0.0, 4.04, 14.4], [3.81, 4.04, 14.4], [0.0, 9.44, 14.4], [2.23, 2.7, 14.73], [1.58, 0.0, 14.73], [6.05, 0.0, 14.73], [5.39, 2.7, 14.73], [1.91, 6.74, 16.31], [5.72, 6.74, 16.31], [1.91, 1.35, 16.31], [5.72, 1.35, 16.31], [3.81, 8.09, 16.31], [0.0, 5.39, 16.31], [0.0, 2.23, 16.31], [3.81, 0.46, 16.31], [0.0, 8.55, 16.31], [3.81, 4.93, 16.31], [1.58, 0.0, 17.89], [2.23, 2.7, 17.89], [5.39, 2.7, 17.89], [6.05, 0.0, 17.89], [0.0, 4.04, 18.22], [3.81, 9.44, 18.22], [0.0, 9.44, 18.22], [3.81, 4.04, 18.22], [6.05, 8.09, 18.54], [5.39, 5.39, 18.54], [2.23, 5.39, 18.54], [1.58, 8.09, 18.54], [5.72, 1.35, 20.12], [1.91, 1.35, 20.12], [5.72, 6.74, 20.12], [1.91, 6.74, 20.12], [0.0, 2.7, 20.12], [3.81, 0.0, 20.12], [3.81, 7.63, 20.12], [0.0, 5.85, 20.12], [3.81, 3.16, 20.12], [0.0, 10.32, 20.12], [5.35, 5.42, 21.68], [6.03, 8.11, 21.69], [1.56, 8.14, 21.6], [2.25, 5.39, 21.68], [3.76, 9.27, 21.93], [0.04, 4.08, 22.15], [3.8, 4.1, 22.17], [7.62, 9.39, 21.97], [2.24, 2.69, 22.46], [1.64, 10.75, 22.41], [5.97, 10.77, 22.34], [5.46, 2.75, 22.39], [1.89, 6.7, 24.16], [5.66, 6.74, 23.88], [1.85, 1.24, 23.92], [5.83, 1.3, 23.82], [3.72, 8.31, 24.0], [7.58, 5.51, 23.9], [0.05, 2.16, 24.01], [3.86, 1.11, 24.39], [0.08, 8.55, 23.83], [3.82, 5.13, 23.98], [1.6, 10.68, 25.54], [6.2, 10.77, 25.33], [4.15, 9.73, 25.88], [0.02, 9.24, 25.69], [5.88, 8.1, 25.9], [1.18, 7.7, 26.21], [6.87, 7.16, 45.13], [1.68, 8.14, 45.21], [4.43, 6.19, 45.21], [3.05, 7.16, 43.19], [3.05, 4.47, 43.1], [0.52, 6.26, 43.1], [6.87, 7.16, 40.93], [1.78, 8.06, 40.96], [4.33, 6.26, 40.96], [3.05, 7.16, 38.78], [3.04, 4.47, 38.78], [0.52, 6.26, 38.78], [6.87, 7.16, 36.63], [1.77, 8.07, 36.63], [4.33, 6.26, 36.63], [3.05, 7.16, 34.47], [3.04, 4.47, 34.47], [0.52, 6.26, 34.47], [6.89, 7.16, 32.3], [1.78, 8.05, 32.3], [4.35, 6.28, 32.26], [3.14, 7.18, 30.03], [3.09, 4.45, 30.14], [0.62, 6.29, 30.11], [6.78, 6.85, 28.0], [3.54, 8.92, 27.98], [4.35, 6.01, 28.04], [1.78, 10.75, 45.13], [4.22, 0.95, 45.21], [6.98, 9.78, 45.21], [5.59, 10.75, 43.19], [5.6, 8.06, 43.1], [3.06, 9.86, 43.1], [1.78, 10.76, 40.93], [4.32, 0.87, 40.96], [6.88, 9.85, 40.96], [5.59, 10.76, 38.78], [5.59, 8.07, 38.78], [3.06, 9.85, 38.78], [1.78, 10.76, 36.63], [4.31, 0.88, 36.63], [6.88, 9.85, 36.63], [5.59, 10.76, 34.47], [5.59, 8.07, 34.47], [3.06, 9.85, 34.47], [1.76, 10.75, 32.39], [4.34, 0.87, 32.29], [6.84, 9.83, 32.28], [5.56, 10.67, 30.07], [5.67, 8.02, 30.11], [3.04, 9.92, 30.35], [1.83, 0.18, 28.29], [4.33, 0.8, 27.76], [7.27, 9.63, 27.88], [4.33, 3.56, 45.13], [6.76, 4.54, 45.21], [1.89, 2.59, 45.21], [0.51, 3.56, 43.19], [0.51, 0.87, 43.1], [5.6, 2.67, 43.1], [4.32, 3.57, 40.93], [6.86, 4.47, 40.96], [1.79, 2.66, 40.96], [0.51, 3.57, 38.78], [0.5, 0.88, 38.78], [5.6, 2.66, 38.78], [4.32, 3.57, 36.63], [6.86, 4.47, 36.63], [1.79, 2.66, 36.63], [0.51, 3.57, 34.47], [0.5, 0.88, 34.47], [5.6, 2.66, 34.47], [4.32, 3.56, 32.29], [6.85, 4.48, 32.29], [1.8, 2.66, 32.32], [0.52, 3.59, 30.14], [0.39, 0.9, 30.26], [5.53, 2.57, 30.1], [4.34, 3.5, 27.98], [6.77, 4.32, 28.07], [1.94, 2.66, 28.16]], "largest_force_eV_per_A": 0.037}, "notes_on_the_results": {"warnings": ["La₂Zr₂O₇'s bare levels, and so the dipole, are those of its partly filled plane, and may be far from a real surface's. So may the line-up, where the crystals hardly bond.", "The joined cell has rearranged, moving an atom of F in BaF₂ by 2.0 Å, and another search could end elsewhere."]}, "run_times": ["structure search with the learned potential PET-MAD and D3 (191 atoms): 493 s on 16 vCPUs (AMD EPYC).", "r²SCAN+rVV10 potentials and edges of a bulk crystal in our DFT code, 2 runs (3 to 22 atoms): 9 to 10 s each on 16 vCPUs (AMD EPYC).", "HSE06 band edges of a bulk crystal in our DFT code (22 atoms): 13 s on 60 vCPUs (AMD EPYC).", "HSE06 band edges of a bulk crystal in our DFT code (3 atoms): 6 s on 16 vCPUs (AMD EPYC).", "r²SCAN+rVV10 relaxation of a slab in our DFT code, 3 runs (81 to 191 atoms): 56 to 598 s each on 16 vCPUs (AMD EPYC, Intel Xeon).", "r²SCAN+rVV10 single point of a slab in our DFT code, 3 runs (81 to 191 atoms): 34 to 194 s each on 16 vCPUs (AMD EPYC)."]}